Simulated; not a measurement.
{"series": "Competing phases: perovskite BaTiO₃ with 1 M for Ba and 1 Sc for Ti in 8 formula units, with its cations in a quasi-random order, stress-free", "what_changes": "M", "about": "These values are gathered from the members' own records, and the series may have further members that aren't given here. A pair of members is compared in the methods that have both. The methods disagree on it if two put it in opposite orders, each by more than any stated margin, and it's otherwise too close to tell if one is within that margin. Signs are counted likewise. A percentage is null where the mean size is within the margin. Agreement between methods doesn't show that they're right.", "quantities": [{"quantity": "its energy over the compounds into which it could split, in meV per formula unit", "methods_and_checks": ["DFT in VASP at 0 K, in small ordered cells, from structures that the learned potential PET-MAD proposed. Each functional has its own relaxations, but for HSE06, which is on the r²SCAN+rVV10 structures. For such cells it has no check against measurements. A doped cell is one arrangement in one shape of cell, either of which can decide the sign of a change."], "members": [{"member": "Bi", "note": "The perovskite BiScO₃ cell ends in another form in the LDA than in r²SCAN+rVV10 and PBEsol, so their values are for different structures, in which some distances differ by about 0.6 Å or more, even at one volume.", "r²SCAN+rVV10": 15.0, "PBEsol": 26.4, "LDA": 33.4, "HSE06": 7.8}, {"member": "La", "r²SCAN+rVV10": -14.9, "PBEsol": -0.6, "LDA": -3.2, "HSE06": -12.9}], "agreement": {"margin": 1.5, "all methods": {"on_each_member's_sign": {"agree": 1, "disagree": 0, "too_close_to_tell": 1}, "on_each_pair's_order": {"agree": 1, "disagree": 0}}, "PBEsol against r²SCAN+rVV10": {"on_each_member's_sign": {"agree": 1, "disagree": 0, "too_close_to_tell": 1}, "on_each_pair's_order": {"agree": 1, "disagree": 0}, "mean_difference": 12.8, "mean_absolute_difference_as_percent_of_the_mean_size": 86.0, "mean_absolute_difference_in_changes_between_members_as_percent_of_their_mean_size": 9.7}, "LDA against r²SCAN+rVV10": {"on_each_member's_sign": {"agree": 2, "disagree": 0}, "on_each_pair's_order": {"agree": 1, "disagree": 0}, "mean_difference": 15.0, "mean_absolute_difference_as_percent_of_the_mean_size": 100.7, "mean_absolute_difference_in_changes_between_members_as_percent_of_their_mean_size": 22.4}, "HSE06 against r²SCAN+rVV10": {"on_each_member's_sign": {"agree": 2, "disagree": 0}, "on_each_pair's_order": {"agree": 1, "disagree": 0}, "mean_difference": -2.6, "mean_absolute_difference_as_percent_of_the_mean_size": 30.8, "mean_absolute_difference_in_changes_between_members_as_percent_of_their_mean_size": 30.8}}}]}